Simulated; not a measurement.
{"material": "F-43m LiAlSi(110) on I-42d CuGaS₂(110)", "family": "junctions of semiconductors and insulators", "design": {"substrate": "CuGaS2", "film": "LiAlSi", "fit": 1}, "method": "One abrupt interface between two stoichiometric slabs in vacuum, at 0 K, with the film strained to the substrate. Indices are on the axes of each space group's standard setting. Each crystal was relaxed beforehand in r²SCAN+rVV10 in VASP. The learned potential PET-MAD ranked its faces and endings, and with D3 chose the arrangement, and but for magnetic metals and some other magnets set the film's thinning and inner displacements and each slab's far face, which DFT holds as they are. r²SCAN+rVV10 in our DFT code (PAW, 480 eV, dipole correction) relaxed up to 6 Å on each side of the interface, and the same atoms of each slab alone, for up to three pairs of endings. The values are those of the pair with the highest work of separation less the cost of its two cuts, which is the potential's less what the bare slabs gain in DFT. Band edges are those of the unstrained bulk crystals in HSE06, plus any spin–orbit shift from r²SCAN in VASP, lined up by the atoms' potentials in each slab's middle, and followed to the interface along any field there.", "check_against_measurements": {"summary": "The valence offsets were compared with published measurements on 103 pairs, whatever face was measured, and the conduction offsets on 40, many of them derived from measured gaps. They were 0.91 and 0.93 eV off (root mean square). Half of the valence offsets were within 0.38 eV, but 19 missed by over 1 eV, and the worst by 3.9 eV. Sorted afterwards, those with a face that is said to be made neutral by a partly filled plane, or with a warning of a field, did no better than predicting no change, and those with a gap of over 6 eV were about 1.2 eV off. The work and the dipole are unchecked. About a fifth of the library was added after this comparison: most of its magnets, ordered alloys and semimetals, every crystal of over 24 atoms, and those with Pr, Nd or a noble gas.", "properties": {"valence offset": {"bar": "missed, with a mean error in a change of 0.92 eV, against a bar of 0.35 and 1.76 for predicting no change", "least_change_taken_as_resolved": "0.95 eV"}, "conduction offset": {"bar": "missed, with a mean error in a change of 0.70 eV, against a bar of 0.35 and 1.42 for predicting no change", "least_change_taken_as_resolved": "0.95 eV"}}}, "known_limit": "Our DFT code often warns that a k-mesh, which is shifted off Γ, lacks the crystal's symmetry. For 107 bulk crystals with that warning, the HSE06 gaps were within 0.1 eV of VASP's. Its effect on the slabs is untested.", "warnings": ["Nothing tests how far the two crystals would react in time, or whether this interface could be grown. Other faces, endings or oxygen contents can give very different values."], "substrate": {"formula": "CuGaS2", "space_group": "I-42d", "lattice_lengths_A": [5.306, 5.306, 10.462], "face": "(110)", "cells_in_the_ending": 1, "outer_planes_before_relaxing": "CuGaS₂, CuGaS₂ at 1.9 Å", "on_the_relaxed_bare_face": "each element's outermost atom lies at a depth of 0.0 Å for S, 0.8 Å for Cu and 0.8 Å for Ga", "hse06_gap_eV": 2.18, "r2scan_rvv10_gap_without_spin_orbit_coupling_eV": 1.28, "spin_orbit_coupling_included": true, "bare_ionisation_energy_eV": 6.03, "bare_electron_affinity_eV": 3.84}, "film": {"formula": "LiAlSi", "space_group": "F-43m", "lattice_lengths_A": [5.909, 5.909, 5.909], "face": "(110)", "cells_in_the_ending": 1, "outer_planes_before_relaxing": "LiAlSi, LiAlSi at 2.1 Å", "on_the_relaxed_bare_face": "each element's outermost atom lies at a depth of 0.0 Å for Li, 0.3 Å for Si and 0.8 Å for Al", "note": "The lattice lengths are the unstrained crystal's, and the bare levels the strained film's.", "hse06_gap_eV": 0.46, "r2scan_rvv10_gap_without_spin_orbit_coupling_eV": 0.27, "spin_orbit_coupling_included": false, "bare_ionisation_energy_eV": 4.2, "bare_electron_affinity_eV": 3.74}, "fit": "3 cells of LiAlSi(110) on 2 of CuGaS₂(110), with [1-1-2] along [1-10], in 78.5 Å² and 195 atoms; the film is strained by +3.7% and +2.2% in the plane and −1.0% along its normal", "values": {"valence_offset_eV": 0.86, "conduction_offset_eV": -0.86, "work_of_separation_J_per_m2": 1.08, "shortest_distance_across_A": 2.26, "interface_dipole_eV": -0.97, "alignment": "straddling (type I), with the lower conduction edge in LiAlSi and the higher valence edge in LiAlSi"}, "standard_errors": {}, "definitions": {"valence_offset_eV": "The film's valence edge less the substrate's.", "conduction_offset_eV": "The film's conduction edge less the substrate's.", "work_of_separation_J_per_m2": "The energy to part the interface into two relaxed slabs, with the film still strained.", "shortest_distance_across_A": "The shortest distance between an atom of the substrate and one of the film.", "interface_dipole_eV": "How far joining raises the film's levels against the substrate's, from where a common vacuum level puts them."}, "search": ["the learned potential PET-MAD, with D3's dispersion, relaxed 32 placings, and has a work of separation of 1.16 J/m² for this one", "CuGaS₂ ends, before relaxing and in one cell of its face, in CuGaS₂, CuGaS₂ at 1.9 Å", "LiAlSi ends, before relaxing and in one cell of its face, in LiAlSi, LiAlSi at 2.1 Å"], "other_endings": [], "bonding": "shortest distance across 2.26 Å (Si–S, the film's atom first); contacts within 1.17 times their covalent radii and 0.7 Å of both atoms' shortest: Si–S 2.5 per nm² at 2.26–2.28 Å, Si–Cu 2.5 per nm² at 2.31–2.35 Å, Li–S 5.1 per nm² at 2.38–2.56 Å, Al–Ga 2.5 per nm² at 2.52–2.58 Å, Al–S 1.3 per nm² at 2.55 Å, Al–Cu 2.5 per nm² at 2.60–2.67 Å, Li–Cu 2.5 per nm² at 2.62–2.83 Å, Li–Ga 2.5 per nm² at 2.65–2.70 Å", "structure": {"cell_A": [[4.373, 6.097, 0.0], [-8.502, 6.097, 0.0], [0.0, 0.0, 57.6]], "symbols": "S Cu Ga S S Cu Ga S S Cu Ga S S Cu Ga S S Cu Ga S S Cu Ga S S Cu Ga S S Cu Ga S S Cu Ga S S Cu Ga S S Cu Ga S S Cu Ga S S Cu Ga S S Cu Ga S S Cu Ga S S Cu Ga S S Cu Ga S S Cu Ga S S Cu Ga S S Cu Ga S S Cu Ga S S Cu Ga S S Cu Ga S S Cu Ga S Li Al Si Li Al Si Li Al Si Li Al Si Li Al Si Li Al Si Li Al Si Li Al Si Li Al Si Li Al Si Li Al Si Li Al Si Li Al Si Li Al Si Li Al Si Li Al Si Li Al Si Li Al Si Li Al Si Li Al Si Li Al Si Li Al Si Li Al Si Li Al Si Li Al Si Li Al Si Li Al Si Li Al Si Li Al Si Li Al Si Li Al Si Li Al Si Li Al Si", "substrate_atoms": 96, "positions_from_the_learned_potential_A": [[-1.05, 5.41, 7.22], [-1.37, 3.24, 7.75], [-5.57, 6.47, 7.74], [-5.25, 8.43, 6.89], [0.09, 2.28, 9.13], [-6.15, 8.97, 8.91], [-2.13, 6.09, 9.09], [2.2, 5.25, 9.09], [-5.24, 8.38, 10.96], [-5.29, 6.09, 10.95], [-1.01, 3.06, 10.97], [-1.02, 5.35, 10.98], [2.22, 5.34, 12.84], [0.0, 0.0, 12.85], [2.19, 3.05, 12.85], [0.03, 2.29, 12.85], [-1.0, 5.33, 14.72], [-1.03, 3.05, 14.72], [-5.28, 6.1, 14.72], [-5.25, 8.39, 14.72], [0.03, 2.29, 16.59], [2.19, 3.05, 16.6], [0.0, 0.0, 16.6], [2.22, 5.33, 16.6], [-5.25, 8.38, 18.47], [-5.28, 6.1, 18.47], [-1.03, 3.05, 18.47], [-1.0, 5.34, 18.47], [2.22, 5.34, 20.35], [0.0, 0.0, 20.35], [2.19, 3.05, 20.35], [0.03, 2.29, 20.35], [-1.0, 5.33, 22.22], [-3.1, 9.15, 22.22], [-5.28, 6.1, 22.22], [-5.25, 8.39, 22.23], [0.01, 2.28, 24.07], [2.16, 3.04, 24.07], [-8.49, 6.1, 24.11], [2.23, 5.31, 24.12], [-5.26, 8.25, 25.87], [-5.19, 5.97, 26.05], [-3.18, 9.12, 26.0], [-0.99, 5.37, 25.96], [2.39, 5.06, 27.86], [-8.35, 6.26, 27.89], [-6.18, 8.72, 27.92], [-0.14, 2.45, 27.69], [-7.49, 5.41, 7.22], [-3.43, 9.33, 7.75], [0.86, 6.47, 7.74], [-3.19, 2.34, 6.89], [-1.98, 8.38, 9.13], [0.29, 8.97, 8.91], [4.31, 6.09, 9.09], [-4.24, 5.25, 9.09], [-3.17, 2.29, 10.96], [1.14, 6.09, 10.95], [-3.08, 9.16, 10.97], [-3.08, 11.44, 10.98], [-4.22, 5.34, 12.84], [-2.06, 6.1, 12.85], [-4.25, 3.05, 12.85], [-2.04, 8.38, 12.85], [-3.07, 11.43, 14.72], [-3.1, 9.15, 14.72], [1.15, 6.1, 14.72], [-3.19, 2.29, 14.72], [-2.03, 8.39, 16.59], [-4.25, 3.05, 16.6], [-2.06, 6.1, 16.6], [-4.22, 5.33, 16.6], [1.18, 8.38, 18.47], [1.15, 6.1, 18.47], [-3.1, 9.15, 18.47], [-7.44, 5.34, 18.47], [-4.22, 5.34, 20.35], [-2.06, 6.1, 20.35], [-4.25, 3.05, 20.35], [-2.04, 8.38, 20.35], [-3.07, 11.43, 22.22], [-1.03, 3.05, 22.22], [1.15, 6.1, 22.22], [-3.19, 2.29, 22.23], [-2.08, 8.41, 24.12], [0.06, 9.13, 24.04], [-2.07, 6.13, 24.09], [-4.2, 5.3, 24.09], [1.08, 8.32, 25.89], [1.23, 6.05, 26.08], [-1.18, 3.08, 25.85], [-7.39, 5.33, 26.02], [-4.17, 5.12, 27.94], [-1.91, 5.95, 27.99], [0.3, 8.74, 28.03], [-2.14, 8.44, 27.96], [1.39, 4.26, 50.71], [1.41, 6.99, 49.92], [3.55, 5.86, 50.43], [-0.82, 1.38, 48.29], [-4.99, 10.48, 48.39], [-2.95, 2.87, 48.37], [1.37, 4.37, 46.28], [-7.18, 7.37, 46.3], [3.53, 5.85, 46.27], [-0.81, 1.32, 44.23], [-0.78, 4.34, 44.23], [1.34, 2.82, 44.23], [1.37, 4.37, 42.16], [-7.18, 7.39, 42.16], [3.53, 5.86, 42.16], [-0.81, 1.32, 40.09], [-0.78, 4.34, 40.09], [1.34, 2.82, 40.09], [1.37, 4.37, 38.02], [1.4, 7.39, 38.02], [3.53, 5.86, 38.02], [-0.81, 1.32, 35.96], [-4.99, 10.44, 35.96], [-2.95, 2.82, 35.95], [1.38, 4.33, 33.87], [-7.2, 7.39, 33.86], [3.51, 5.85, 33.86], [-0.85, 1.38, 31.8], [-0.8, 4.34, 31.9], [1.33, 2.77, 31.76], [0.58, 4.12, 29.22], [-6.95, 7.22, 29.78], [3.29, 5.85, 29.79], [-2.9, 4.26, 50.71], [-2.88, 6.99, 49.92], [-0.74, 5.86, 50.43], [-0.74, 7.47, 48.29], [-0.78, 4.39, 48.39], [-2.87, 8.97, 48.37], [-2.92, 4.37, 46.28], [1.41, 7.37, 46.3], [-0.77, 5.85, 46.27], [-0.73, 7.42, 44.23], [-5.07, 4.34, 44.23], [-2.95, 2.82, 44.23], [-2.92, 4.37, 42.16], [1.4, 7.39, 42.16], [-0.76, 5.86, 42.16], [-0.73, 7.42, 40.09], [-5.07, 4.34, 40.09], [-2.95, 2.82, 40.09], [-2.92, 4.37, 38.02], [-2.89, 7.39, 38.02], [-0.76, 5.86, 38.02], [-0.73, 7.42, 35.96], [-0.78, 4.34, 35.96], [-2.87, 8.91, 35.95], [-2.91, 4.42, 33.96], [1.42, 7.36, 33.94], [-0.74, 5.86, 33.94], [-0.74, 7.51, 32.02], [-5.01, 4.3, 31.87], [-2.94, 2.85, 31.98], [-2.64, 4.19, 29.71], [1.25, 7.4, 30.01], [-0.79, 5.97, 30.04], [-2.82, 10.35, 50.71], [-7.18, 6.99, 49.92], [-5.04, 5.86, 50.43], [-5.03, 7.47, 48.29], [-5.08, 4.39, 48.39], [1.34, 2.87, 48.37], [-2.84, 10.47, 46.28], [-2.89, 7.37, 46.3], [-5.06, 5.85, 46.27], [-5.02, 7.42, 44.23], [-4.99, 10.44, 44.23], [-2.87, 8.91, 44.23], [-2.84, 10.47, 42.16], [-2.89, 7.39, 42.16], [-5.05, 5.86, 42.16], [-5.02, 7.42, 40.09], [-4.99, 10.44, 40.09], [-2.87, 8.91, 40.09], [-2.84, 10.47, 38.02], [-7.18, 7.39, 38.02], [-5.05, 5.86, 38.02], [-5.02, 7.42, 35.96], [-5.07, 4.34, 35.96], [1.34, 2.82, 35.95], [-2.85, 10.52, 33.92], [-2.88, 7.4, 33.9], [-5.05, 5.89, 33.89], [-4.98, 7.54, 31.92], [-5.05, 10.4, 31.76], [-2.86, 9.04, 31.88], [-2.8, 10.37, 29.45], [-2.8, 7.32, 30.09], [-4.86, 5.87, 29.94]], "relaxed_positions_A": [[-1.05, 5.41, 7.22], [-1.37, 3.24, 7.75], [-5.57, 6.47, 7.74], [-5.25, 8.43, 6.89], [0.09, 2.28, 9.13], [-6.15, 8.97, 8.91], [-2.13, 6.09, 9.09], [2.2, 5.25, 9.09], [-5.24, 8.38, 10.96], [-5.29, 6.09, 10.95], [-1.01, 3.06, 10.97], [-1.02, 5.35, 10.98], [2.22, 5.34, 12.84], [0.0, 0.0, 12.85], [2.19, 3.05, 12.85], [0.03, 2.29, 12.85], [-1.0, 5.33, 14.72], [-1.03, 3.05, 14.72], [-5.28, 6.1, 14.72], [-5.25, 8.39, 14.72], [0.03, 2.29, 16.59], [2.19, 3.05, 16.6], [0.0, 0.0, 16.6], [2.22, 5.33, 16.6], [-5.25, 8.38, 18.47], [-5.28, 6.1, 18.47], [-1.03, 3.05, 18.47], [-1.0, 5.34, 18.47], [2.22, 5.34, 20.35], [0.0, 0.0, 20.35], [2.19, 3.05, 20.35], [0.03, 2.29, 20.35], [-1.0, 5.33, 22.22], [-3.1, 9.15, 22.22], [-5.28, 6.1, 22.22], [-5.25, 8.39, 22.23], [0.02, 2.29, 24.06], [2.17, 3.05, 24.09], [-8.49, 6.1, 24.12], [2.23, 5.31, 24.12], [-5.24, 8.25, 25.87], [-5.18, 5.96, 26.02], [-3.16, 9.13, 25.99], [-0.99, 5.37, 25.95], [2.38, 5.05, 27.85], [-8.38, 6.25, 27.88], [-6.18, 8.73, 27.91], [-0.13, 2.44, 27.68], [-7.49, 5.41, 7.22], [-3.43, 9.33, 7.75], [0.86, 6.47, 7.74], [-3.19, 2.34, 6.89], [-1.98, 8.38, 9.13], [0.29, 8.97, 8.91], [4.31, 6.09, 9.09], [-4.24, 5.25, 9.09], [-3.17, 2.29, 10.96], [1.14, 6.09, 10.95], [-3.08, 9.16, 10.97], [-3.08, 11.44, 10.98], [-4.22, 5.34, 12.84], [-2.06, 6.1, 12.85], [-4.25, 3.05, 12.85], [-2.04, 8.38, 12.85], [-3.07, 11.43, 14.72], [-3.1, 9.15, 14.72], [1.15, 6.1, 14.72], [-3.19, 2.29, 14.72], [-2.03, 8.39, 16.59], [-4.25, 3.05, 16.6], [-2.06, 6.1, 16.6], [-4.22, 5.33, 16.6], [1.18, 8.38, 18.47], [1.15, 6.1, 18.47], [-3.1, 9.15, 18.47], [-7.44, 5.34, 18.47], [-4.22, 5.34, 20.35], [-2.06, 6.1, 20.35], [-4.25, 3.05, 20.35], [-2.04, 8.38, 20.35], [-3.07, 11.43, 22.22], [-1.03, 3.05, 22.22], [1.15, 6.1, 22.22], [-3.19, 2.29, 22.23], [-2.07, 8.42, 24.11], [0.07, 9.14, 24.05], [-2.06, 6.13, 24.09], [-4.19, 5.31, 24.08], [1.09, 8.32, 25.89], [1.24, 6.05, 26.07], [-1.18, 3.09, 25.84], [-7.39, 5.33, 26.02], [-4.17, 5.13, 27.91], [-1.91, 5.98, 27.97], [0.31, 8.77, 28.04], [-2.14, 8.45, 27.95], [1.39, 4.25, 50.74], [1.41, 6.99, 49.96], [3.55, 5.86, 50.46], [-0.81, 1.37, 48.32], [-4.99, 10.48, 48.42], [-2.95, 2.87, 48.41], [1.37, 4.36, 46.32], [-7.17, 7.37, 46.33], [3.53, 5.85, 46.3], [-0.81, 1.31, 44.27], [-0.78, 4.33, 44.26], [1.35, 2.81, 44.26], [1.38, 4.36, 42.2], [-7.18, 7.38, 42.2], [3.53, 5.86, 42.2], [-0.81, 1.31, 40.13], [-0.78, 4.33, 40.13], [1.35, 2.81, 40.13], [1.38, 4.36, 38.06], [1.41, 7.38, 38.06], [3.53, 5.86, 38.06], [-0.81, 1.31, 35.99], [-4.99, 10.43, 35.99], [-2.95, 2.81, 35.99], [1.38, 4.33, 33.9], [-7.2, 7.38, 33.89], [3.51, 5.85, 33.88], [-0.86, 1.39, 31.85], [-0.79, 4.35, 31.92], [1.32, 2.77, 31.79], [0.57, 4.1, 29.24], [-6.93, 7.24, 29.8], [3.27, 5.85, 29.8], [-2.9, 4.25, 50.74], [-2.88, 6.99, 49.96], [-0.74, 5.86, 50.46], [-0.73, 7.47, 48.32], [-0.78, 4.38, 48.42], [-2.87, 8.97, 48.41], [-2.92, 4.36, 46.32], [1.41, 7.37, 46.33], [-0.76, 5.85, 46.3], [-0.73, 7.41, 44.27], [-5.07, 4.33, 44.26], [-2.95, 2.81, 44.26], [-2.92, 4.36, 42.2], [1.41, 7.38, 42.2], [-0.76, 5.86, 42.2], [-0.73, 7.41, 40.13], [-5.07, 4.33, 40.13], [-2.95, 2.81, 40.13], [-2.92, 4.36, 38.06], [-2.88, 7.38, 38.06], [-0.76, 5.86, 38.06], [-0.73, 7.41, 35.99], [-0.78, 4.33, 35.99], [-2.87, 8.91, 35.99], [-2.91, 4.41, 33.98], [1.43, 7.37, 33.96], [-0.74, 5.85, 33.97], [-0.74, 7.5, 32.03], [-5.02, 4.29, 31.89], [-2.94, 2.84, 31.99], [-2.63, 4.2, 29.75], [1.25, 7.41, 30.01], [-0.78, 5.96, 30.03], [-2.82, 10.35, 50.74], [-7.17, 6.99, 49.96], [-5.03, 5.86, 50.46], [-5.02, 7.47, 48.32], [-5.07, 4.38, 48.42], [1.34, 2.87, 48.41], [-2.84, 10.46, 46.32], [-2.88, 7.37, 46.33], [-5.05, 5.85, 46.3], [-5.02, 7.41, 44.27], [-4.99, 10.43, 44.26], [-2.87, 8.91, 44.26], [-2.83, 10.46, 42.2], [-2.88, 7.38, 42.2], [-5.05, 5.86, 42.2], [-5.02, 7.41, 40.13], [-4.99, 10.43, 40.13], [-2.87, 8.91, 40.13], [-2.83, 10.46, 38.06], [-7.18, 7.38, 38.06], [-5.05, 5.86, 38.06], [-5.02, 7.41, 35.99], [-5.07, 4.33, 35.99], [1.35, 2.81, 35.99], [-2.85, 10.51, 33.95], [-2.88, 7.4, 33.92], [-5.06, 5.88, 33.9], [-4.98, 7.53, 31.95], [-5.05, 10.39, 31.79], [-2.87, 9.03, 31.88], [-2.79, 10.36, 29.49], [-2.8, 7.29, 30.12], [-4.86, 5.85, 29.94]], "largest_force_eV_per_A": 0.028}, "run_times": ["structure search with the learned potential PET-MAD and D3 (195 atoms): 304 s on 16 vCPUs (AMD EPYC).", "r²SCAN+rVV10 potentials and edges of a bulk crystal in our DFT code, 2 runs (3 to 8 atoms): 7 to 9 s each on 16 vCPUs (AMD EPYC, Intel Xeon).", "HSE06 band edges of a bulk crystal in our DFT code, 2 runs (3 to 8 atoms): 5 to 11 s each on 16 vCPUs (AMD EPYC).", "r²SCAN+rVV10 relaxation of a slab in our DFT code, 3 runs (96 to 195 atoms): 38 to 244 s each on 16 vCPUs (AMD EPYC).", "r²SCAN+rVV10 single point of a slab in our DFT code, 3 runs (96 to 195 atoms): 56 to 342 s each on 16 vCPUs (AMD EPYC, Intel Xeon)."]}